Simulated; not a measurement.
{"title": "Ordered monolayers of R–CH=CH₂ (R = pentafluorophenyl) on Ge(100)-(2×1), with one H on each dimer atom", "method": "Plane-wave PAW DFT in VASP 6.6.1, at 0 K with no vibrations. rev-vdW-DF2 relaxed the structures, and r²SCAN+rVV10, optB88-vdW and BEEF-vdW are single points on those. The three vdW-DFs use VASP's recommended PAW datasets at 500 eV, and r²SCAN+rVV10 harder ones at 600 eV. The single points have real-space projectors, a dipole correction and on a metal a finer mesh of k-points than the relaxations. Smearing is Gaussian, of 0.15 eV on a metal and otherwise 0.03, and energies are extrapolated to none. At each density, rigid molecules with extended chains were packed from random starts, the learned potential PET-MAD-S with D3 relaxed and varied the best of those, and DFT relaxed the lowest few. The free molecule is the lowest of up to four conformers, with its chain extended.", "known_errors": "This kind of calculation missed our marks against measured monolayers, each of which was compared at its measured density, or else at the one with the lowest energy per molecule. For 33 layers the change of work function was off by 0.5 to 0.6 eV (69 to 87%, by the functional), mostly too negative, which is about as poor as guessing one value. Only 8 of those were measured from a clean face, and there rev-vdW-DF2 was off by 0.4 eV (56%). The tilts of 22 were off by 23° (109%), mostly too large. The thicknesses of 13 were off by 18%, and the densities of 18 by 19%, both mostly too small. The energies are unchecked. A second, harder search of 55 random layers found a packing over 0.1 eV lower for 3 of them, by up to 0.3 eV (16%). It moved their changes of work function, which depend strongly on the packing, by about 0.14 eV (12%) on average, and by up to 1.6 eV. Finer k-points moved 16 layers' energies by at most 0.02 eV (0.3% on average). The layer is a perfect crystal with at most three molecules in its cell, on a flat face. So small a cell can space the heads unevenly, which overstates a layer's crowding. A real layer has disordered chains, domains and pinholes, and may rebuild the face, as thiolates do on Cu, Ag and Au by binding adatoms. The search started from the stated form of the head, with acidic protons free to move, so another form may be lower. No barrier to forming the layer, or to its falling apart, was calculated. The energies leave out the entropy that a gas loses on binding, and any solvent, so they don't by themselves say which density forms. ", "face": {"name": "Ge(100)-(2×1), with one H on each dimer atom", "made": "The slab was cut from the bulk crystal, with 7 atomic layers and an H-capped back. The lowest 2 layers and their H are held. It keeps the lattice constants of r²SCAN+rVV10, and was relaxed again in each layer's own cell."}, "molecule": {"formula": "C₈H₃F₅", "smiles": "C=Cc1c(F)c(F)c(F)c(F)c1F", "R": "pentafluorophenyl"}, "equation": "Ge–H* + R–CH=CH₂ → Ge–CH₂CH₂R*", "notation": "* marks what is on the face, and a negative energy is downhill from the clean face and the gas. A tilt is from the face's normal, and the thickness runs from the clean face's highest atom to each molecule's highest, both other than H, and is averaged over the cell's molecules. The change of work function is that of the vacuum level over the face, against that under the slab. It leaves out band bending.", "layers": [{"molecules_per_nm²": 3.13, "area_per_molecule_Å²": 32.0, "molecules_in_the_cell": 2, "k_points": "2×2", "energy_of_the_equation_per_molecule_eV": {"rev-vdW-DF2": -1.59, "r²SCAN+rVV10": -1.74, "optB88-vdW": -1.78, "BEEF-vdW": -1.44}, "energy_per_area_in_rev-vdW-DF2_eV_per_nm²": -5.0, "change_of_work_function_eV": {"rev-vdW-DF2": 0.59, "r²SCAN+rVV10": 0.59, "optB88-vdW": 0.59, "BEEF-vdW": 0.6}, "tilt_of_each_tail_degrees": [35, 31], "thickness_Å": 7.2, "each_molecule's_bonds_to_the_face_Å": ["C–Ge 2.00", "C–Ge 2.01"], "packings_relaxed_with_the_potential": 80, "DFT's_other_packings_above_it_eV_per_molecule": [0.01, 0.02]}], "structure_of_one_layer": {"molecules_per_nm²": 3.13, "cell_Å": [[5.657, -5.657, 0.0], [5.657, 5.657, 0.0], [0.0, 0.0, 36.0]], "atoms_Å": ["Ge 2.83 0.00 1.94 held", "H 1.98 -0.85 1.01 held", "H 3.68 0.85 1.01 held", "Ge 8.49 0.00 1.94 held", "H 7.64 -0.85 1.00 held", "H 9.33 0.85 1.00 held", "Ge 4.24 -1.41 3.35 held", "Ge 4.24 4.24 3.35 held", "Ge 5.68 -0.02 4.79", "Ge 5.64 -5.64 4.80", "Ge 7.06 -1.40 6.32", "Ge 1.41 -1.41 6.17", "Ge 8.49 -0.01 7.82", "Ge 2.83 0.00 7.57", "Ge 4.31 4.14 9.17", "Ge 4.16 -1.34 9.15", "Ge 0.50 -0.49 10.45", "Ge 5.16 0.50 10.45", "H 5.59 0.06 11.88", "Ge 5.66 2.83 1.94 held", "H 4.81 1.98 1.01 held", "H 6.51 3.68 1.01 held", "Ge 5.66 -2.83 1.94 held", "H 4.81 -3.67 1.00 held", "H 6.50 -1.98 1.00 held", "Ge 7.07 1.41 3.35 held", "Ge 1.41 1.41 3.35 held", "Ge 2.85 -2.85 4.80", "Ge 8.46 -2.80 4.80", "Ge 4.25 -4.25 6.33", "Ge 4.24 1.42 6.16", "Ge 5.67 -2.83 7.82", "Ge 5.65 2.83 7.57", "Ge 1.52 1.35 9.16", "Ge 7.00 1.50 9.15", "Ge 3.39 2.27 10.52", "Ge 7.91 3.40 10.44", "H 8.23 3.09 11.93", "C 5.60 5.72 12.28", "C 4.51 6.80 12.19", "C 3.98 7.33 13.51", "C 2.83 6.80 14.10", "F 2.21 5.74 13.53", "C 2.25 7.35 15.25", "F 1.13 6.82 15.77", "C 2.84 8.47 15.84", "F 2.29 9.01 16.94", "C 3.99 9.02 15.28", "F 4.56 10.11 15.84", "C 4.54 8.44 14.14", "F 5.63 9.05 13.59", "H 5.24 4.83 12.83", "H 6.49 6.09 12.81", "H 4.90 7.66 11.61", "H 3.65 6.41 11.62", "C 2.90 2.70 12.42", "C 3.62 1.88 13.50", "C 3.07 2.24 14.86", "C 3.44 3.42 15.51", "F 4.41 4.20 14.96", "C 2.86 3.85 16.70", "F 3.25 5.00 17.27", "C 1.86 3.07 17.29", "F 1.27 3.48 18.43", "C 1.48 1.87 16.69", "F 0.52 1.11 17.26", "C 2.10 1.47 15.50", "F 1.70 0.28 14.96", "H 3.08 3.78 12.56", "H 1.81 2.56 12.49", "H 3.48 0.80 13.33", "H 4.70 2.07 13.48"]}, "run_times": ["rev-vdW-DF2 relaxation of a molecule in VASP, with the learned potential PET-MAD-S choosing the steps (16 atoms): 183 s on 32 vCPUs (AMD EPYC).", "single points of a molecule in VASP, in rev-vdW-DF2, optB88-vdW, BEEF-vdW (16 atoms): 781 s on 32 vCPUs (Intel Xeon).", "single points of a molecule in VASP, in r²SCAN+rVV10 (16 atoms): 288 s on 32 vCPUs (AMD EPYC).", "search over packings with the learned potential PET-MAD-S and D3 (72 atoms): 423 s on 32 vCPUs (Intel Xeon).", "rev-vdW-DF2 relaxation in VASP, with the learned potential PET-MAD-S choosing the steps, 3 runs (72 atoms): 674 to 959 s each on 32 vCPUs (AMD EPYC, Intel Xeon).", "rev-vdW-DF2 relaxation in VASP, with the learned potential PET-MAD-S choosing the steps, 3 runs (40 atoms): 630 to 1,615 s each on 16 vCPUs (AMD EPYC, Intel Xeon).", "single points in VASP, in rev-vdW-DF2, optB88-vdW, BEEF-vdW (72 atoms): 678 s on 32 vCPUs (Intel Xeon).", "single points in VASP, in r²SCAN+rVV10, 2 runs (40 to 72 atoms): 515 to 791 s each on 32 vCPUs (AMD EPYC, Intel Xeon).", "single points in VASP, in rev-vdW-DF2, with spin (72 atoms): 463 s on 32 vCPUs (AMD EPYC).", "single points in VASP, in rev-vdW-DF2, optB88-vdW, BEEF-vdW (40 atoms): 1,706 s on 16 vCPUs (Intel Xeon)."]}